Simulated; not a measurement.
{"formula": "PtTi3Te6", "space_group": "R-3", "property": "orbital make-up of the electronic states", "method": {"name": "r²SCAN, with Löwdin's projections of the states", "program": "our DFT code", "known_error": "In our tests on 61 crystals, our DFT code and VASP agreed within 0.05 eV on a centre and 1 point on a share nine times in ten, but another choice of orbitals often changes a share by 10 to 60% of itself, and typically moves a centre by 0.1 eV, or by 0.3 for an early metal's d and 0.7 for a metal's p."}, "notes": ["Our DFT code projects the states on free atoms' orbitals, made orthogonal by Löwdin's method, and our own script averages over energy, so counts and shares are approximate.", "A shell's centre is the mean energy of the middle 80% of its filled states, over all its element's atoms, and its marks are the means around their 10% and 90% points. Its count includes its share of the bonds, so a formally empty shell has one too.", "Energies are from the Fermi level, and states are counted down to −12 eV, or −17 for Ti 3d, Te 5s and Te 5p. A shell may have gaps between its marks, so its centre is a mean and needn't be a level. Weight in a distant band can pull a mark far out, and the centre too.", "Densities of states are of both spins, and are converged to about 5%, except beside narrow peaks and in dips. Those at the Fermi level are averaged over about 0.1 eV, so beside a steep edge they take in its tail.", "The rest of the states lies in shells that aren't named, such as most elements' outer s, or in no orbital, as between the atoms. Most metals' empty p shells aren't projected on, so their neighbours' counts and shares take in part of that weight.", "These states are calculated without spin–orbit coupling, which would split Pt 5d and Te 5p."], "values": {"filled_shells": {"Pt 5d": {"electrons_per_atom": 9.1, "centre_eV": -3.68, "lower_mark_eV": -5.4, "upper_mark_eV": -1.3}, "Ti 3d": {"electrons_per_atom": 2.9, "centre_eV": -2.33, "lower_mark_eV": -6.0, "upper_mark_eV": -0.4}, "Te 5s": {"electrons_per_atom": 1.8, "centre_eV": -11.84, "lower_mark_eV": -12.7, "upper_mark_eV": -8.8}, "Te 5p": {"electrons_per_atom": 4.4, "centre_eV": -3.5, "lower_mark_eV": -5.6, "upper_mark_eV": -1.4}}, "states_at_the_fermi_level_per_eV_per_atom": 0.49, "mean_states_per_eV_per_atom_in_ranges_from_the_fermi_level": {"−1.5 to 0 eV": 0.46, "−0.3 to 0 eV": 0.41, "0 to 0.3 eV": 0.72, "0 to 1.5 eV": 1.2}, "shares_at_the_fermi_level_percent": {"Ti 3d": 60, "Te 5p": 25, "Pt 5d": 8, "Te 5s": 2, "the rest": 5}, "states_at_the_fermi_level_per_eV_per_atom_of_its_element": {"Pt 5d": 0.38, "Ti 3d": 0.98, "Te 5s": 0.02, "Te 5p": 0.2}}, "structure": {"cell": {"a": 6.683, "c": 19.469}, "sites": [["Pt", "3a", 0, 0, 0], ["Ti", "3b", 0, 0, 0.5], ["Ti", "6c", 0, 0, 0.1633], ["Te", "18f", 0.0015, 0.3432, 0.919]], "relaxed_in": "r²SCAN", "starting_structure": "a guess, made by putting other elements into a known structure and scaling its cell"}, "ground_state": {"method": "r²SCAN", "program": "our DFT code", "energy_above_hull_meV_per_atom": 104, "magnetic_order": "none"}, "notes_on_the_results": {"notes": ["Within 1.5 eV of the Fermi level the density of states, per eV and atom and averaged over about 0.1 eV, is highest (2.19) at +1.00 eV. It stays above half of that from +0.83 to +1.38 eV. Within 1.5 eV of the Fermi level it is lowest (0.28) at −0.95 eV."]}, "run_times": {"this_property": ["Our DFT code, r²SCAN single point with density of states (10 atoms, 7×7×7 k-mesh, 12×12×12 k-mesh for the density of states): 36 s on 16 vCPUs (AMD EPYC)."]}}